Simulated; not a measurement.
{"formula": "CaBr2·H2O", "space_group": "Pnma", "property": "effective masses", "method": {"name": "r²SCAN+rVV10 without spin–orbit coupling or phonons, as the bare bands' conductivity masses, averaged over each edge's carriers at 300 K", "program": "The DFT code and BoltzTraP2 26.3.1", "known_error": "In our tests against HSE06 with spin–orbit coupling, r²SCAN's mean masses were 8% off for the electrons of 12 semiconductors and 13% off for the holes of nine, which were mostly too light."}, "notes": ["A carrier's mass is the harmonic mean over directions.", "The distance to the next band is the least at one k-point, among the states within 0.1 eV of the edge.", "The remaining notes are on the crystal's structure and ground state.", "The gap in r²SCAN+rVV10 is typically 20 to 30% too narrow, by our tests."], "values": {"electron_mass_mₑ": 0.71, "electron_masses_by_direction_mₑ": {"along b": 0.43, "along c": 0.97, "along a": 1.1}, "electron_density_of_states_mass_mₑ": 0.82, "effective_density_of_conduction_states_at_300_K_per_cm3": 1.9e+19, "conduction_bottom_at": "Γ", "distance_to_the_next_conduction_band_eV": 0.06, "hole_mass_mₑ": 2.0, "hole_masses_by_direction_mₑ": {"along a": 1.0, "along b": 3.0, "along c": 5.6}, "hole_density_of_states_mass_mₑ": 2.9, "effective_density_of_valence_states_at_300_K_per_cm3": 1.2e+20, "valence_top_at": "Γ", "distance_to_the_next_valence_band_eV": 0.0}, "structure": {"cell": {"a": 11.358, "b": 3.963, "c": 9.062}, "sites": [["Ca", "4c", 0.184, 0.25, 0.1161], ["O", "4c", 0.1829, 0.25, 0.6148], ["H", "4c", 0.127, 0.25, 0.6965], ["H", "4c", 0.1338, 0.25, 0.5266], ["Br", "4c", 0.3912, 0.25, 0.8432], ["Br", "4c", 0.3962, 0.25, 0.3916]], "relaxed_in": "r²SCAN+rVV10", "starting_structure": "a guess, made by putting other elements into another crystal's structure, and relaxing or resizing it with learned potentials"}, "ground_state": {"method": "r²SCAN+rVV10", "program": "dft", "energy_above_hull_meV_per_atom": 0, "magnetic_order": "none"}, "run_times": {"this_property": ["r²SCAN+rVV10 single point with band energies, 6 runs (24 atoms, 24 k-points): from 8 s (bands at 36 k-points) to 62 s (bands at 320 k-points) on 16 vCPUs (Intel Xeon), summing to 2.7 min.", "BoltzTraP2, band interpolation and Boltzmann transport (24 atoms, 10 bands, 463 irreducible k-points): 17 s on 4 vCPUs (AMD EPYC).", "Together these used 44 vCPU-minutes."]}}